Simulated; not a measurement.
{"series": "Pairs of O on a site of P with a defect on a site of P in zinc-blende InP, at the charge 0", "what_changes": "the partner", "about": "These values are gathered from the members' own records, and the series may have further members that aren't given here. A pair of members is compared in the methods that have both. The methods disagree on it if two put it in opposite orders, each by more than any stated margin, and it's otherwise too close to tell if one is within that margin. Signs are counted likewise. A percentage is null where the mean size is within the margin. Agreement between methods doesn't show that they're right.", "quantities": [{"quantity": "the relaxation volume, in Å³", "methods_and_checks": ["Plane-wave PAW DFT, from supercells' stresses, with each method on its own lattice. Against measurements, and as a share of their mean size, HSE06 missed the volumes of 12 dopants in Si, Ge, GaAs and diamond by 20% on average, the pressure shifts of 16 levels in Si, Ge, GaAs and InP by 19%, and the traceless dipoles of 6 defects in Si and diamond by 26%, with every clear sign right. Most of those levels' shifts are largely the band's own. No other host was checked, and so no oxide or nitride."], "members": [{"member": "C on a site of P", "HSE06": -33.4, "DD-r²SCAN": -33.7, "r²SCAN": -34.1}, {"member": "O on a site of P", "HSE06": -35.0, "DD-r²SCAN": -35.4, "r²SCAN": -35.9}], "agreement": {"margin": 0.7, "all methods": {"on_each_member's_sign": {"agree": 2, "disagree": 0}, "on_each_pair's_order": {"agree": 1, "disagree": 0}}, "DD-r²SCAN against HSE06": {"on_each_member's_sign": {"agree": 2, "disagree": 0}, "on_each_pair's_order": {"agree": 1, "disagree": 0}, "mean_difference": -0.35, "mean_absolute_difference_as_percent_of_the_mean_size": 1.0, "mean_absolute_difference_in_changes_between_members_as_percent_of_their_mean_size": 6.2}, "r²SCAN against HSE06": {"on_each_member's_sign": {"agree": 2, "disagree": 0}, "on_each_pair's_order": {"agree": 1, "disagree": 0}, "mean_difference": -0.8, "mean_absolute_difference_as_percent_of_the_mean_size": 2.3, "mean_absolute_difference_in_changes_between_members_as_percent_of_their_mean_size": 12.5}}}]}